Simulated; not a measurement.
{"film": "amorphous In–Ga–Sn oxide (In:Ga:Sn = 4:1:1)", "defect": "one H in an oxygen vacancy", "series": "Single H atoms in oxygen vacancies in amorphous In–Ga–Sn oxide (In:Ga:Sn = 4:1:1), from site to site", "method": "Plane-wave PAW DFT in our DFT code, at the one k-point (¼, ¼, ¼) and at the film's own fixed lattice. r²SCAN found the structures, with the middle of a smooth cutoff at 330 eV in the searches and then at 540 eV. HSE06, DD-PBE0 and HISS are single points at those structures, at 510 eV. DD-PBE0 has 1/ε∞ = 0.254 of exact exchange, by the film's calculated ε∞, and HISS is a double range-separated hybrid. An even number of electrons was relaxed without spin, and then tested for a lower magnetic state in r²SCAN, but in the hybrids only at saddles with a narrow gap. \"HSE06, relaxed\" is no single point, but has each structure converged again in HSE06. At each charge DFT relaxed starting structures about the site, and for a full shell that stayed there a learned potential proposed more. The lowest form at the site was taken, which needn't be the lowest in the cell. Where hops were searched, it then settled, step by step, into any lower minimum that it reaches with its electrons kept, either over less than 0.2 eV or, if that minimum is no hop away, by a way no higher than its lowest hop. Values are for the settled form unless they say otherwise. Only forms with the H on metal were searched, and a hydroxyl beside trapped electrons may lie lower, as one did by 1.1 eV in r²SCAN in a cell of amorphous SnO₂. Further electrons count as the defect's if a metal within 4.2 Å of the H has a good share of them, so their trap may be a new bond beside it. Some starts at −1 moved metals, an O or the H by 1 to 3 Å to make room for one, and how fast such a form arises is unknown. The learned potential followed up only the first round of those starts, and only where that gave a new or lower form. A hop moves an O or H by over 1.5 Å to another site, or changes what an H is bonded to. It keeps any trapped electrons at every minimum and saddle on its way, and in r²SCAN has a barrier back of at least 0.15 eV. Its barrier is r²SCAN's highest saddle over the start, with no zero-point energy or correction for images. Where it has several, those within 0.1 eV of that one were tested too, and some lower ones, as where its prefactor is large. Its rate adds the waiting time over any of them that lengthens the wait by a quarter or more in some method. An untested one may still be the slowest. A rate is along that one way, and counts no time in any minimum but the start. A hop's end may fall further. A single hop may be undone, so these aren't the activation energies of diffusion. Climbing-image nudged elastic bands (NEBs) ran towards the likeliest neighbouring minima. A saddle was sought at each hump, and any that converged was relaxed down both sides, until saddles, or NEBs with no hump, joined the two ends, or a few rounds had run. The lowest hops found are given, with each sort of end in turn. Rates are from harmonic transition-state theory with quantum modes and no thermal expansion, times Skodje and Truhlar's tunnelling factor for a parabolic barrier. A prefactor is one saddle's rate divided by exp(−barrier/kT), so it includes the zero-point energy, which the barrier leaves out. Every method's rate has r²SCAN's prefactor, in which any other mode within 15 cm⁻¹ of zero counts as 15. The modes are the whole cell's, at the lower cutoff. Structures and charges are r²SCAN's. A metal counts as bonded to O and to H within 2.65 and 2.45 Å for In, 2.35 and 2.2 Å for Ga and 2.6 and 2.35 Å for Sn. A bond to O is broken or made if it passes that by 0.15 Å on both sides. Coordinates are in Å from the O, the vacant site, the H or the middle of two H.", "film's_making": "The film is modelled by 6 cubic and periodic cells of 155 atoms, with no surface and no hydrogen of their own. They're fully oxidised (In at +3, Ga at +3, Sn at +4), so no cation dopes them, and they have no carriers. A learned potential cooled each from a melt, at 30 K/ps from 1,900 to 700 K, at no pressure. Its cations began mixed at random, and cells so small can't show whether they would separate. r²SCAN relaxed the cells to zero pressure, though a cube keeps a shear stress, mostly of 1 to 2 GPa, and aged them: it put a vacancy (neutral, and +2) or a proton at each O, or a hydride beside each metal atom, relaxed, undid that and relaxed again, and kept forms that were over 0.04 eV lower with no O–O or metal–metal bond. A wider search can still find lower ones. A sputtered or ALD film isn't made so, and its structure may differ.", "known_errors": "A random sample of defects was repeated, across some tens of amorphous oxides of In or Sn with various other cations. At the same structures, 55 r²SCAN barriers differed in VASP by 0.04 eV (root mean square; 5% of their mean). Against the RPA at the same structures, 227 barriers differed by 14% of their mean in r²SCAN, 8% in HSE06, 7% in DD-PBE0 and 18% in HISS (root mean squares). On average r²SCAN's were 7% lower, and HISS's 7% higher. The following tests are of the same methods in amorphous In–Ga–Zn oxides, and not in this film. At 34 sites r²SCAN's search was repeated with twice the effort and another seed. Of their 50 lowest barriers, 37 stayed within 0.05 eV. The rest moved by a median of 24%, and three several-fold, mostly as the defect began in another form. At the full cutoff and with opposite finite differences, 12 hops' r²SCAN prefactors moved by 0.08 of a decade (root mean square; 20%), but the harmonic approximation itself wasn't tested. Converged again in cells eight times as large, in r²SCAN at the lower cutoff, 61 barriers moved by 0.10 eV (root mean square; 12% of their mean), and most where the defect rearranges the film widely. Nine more had saddles whose filled level lay over r²SCAN's conduction edge or within 0.3 eV of it, and at least four of those ionised. Even with their electrons kept at the defect, the nine fell by 25% on average (17% in HSE06 at those structures), and two by over 75%.", "lab_check": "Nothing that this method gives for defects in this film has been checked against measurements. Against six measured amorphous oxides with Sn or Mg, HSE06's gaps were on average 31% too narrow, and HISS's and DD-PBE0's 12 and 15% off (root mean squares). What follows is of the same method in oxides of In, Ga and Zn alone. We found no measured barrier or rate that is known to be this defect's, so these values are unchecked. Models of films' anneals and transistors' drift that were built on like calculations have missed their tests against measurements.", "cell": {"atoms": "In40 Ga10 Sn10 O95", "side_Å": 12.57, "film's_density_g/cm³": 6.61}, "site": "cell 6, site 76 (In2Sn), an O that was chosen at random, apart from its cell's others", "charges": [{"charge": "+1", "start": {"vacant_O_site_in_the_perfect_film": {"its_metals_(and_how_many_O_each_has)": "Sn at 2.02 Å (6 O), In at 2.06 Å (5 O), In at 2.16 Å (6 O)", "Bader_charge_e": -1.28, "electron's_potential_energy_over_the_mean_at_O_eV": 0.05}, "hydrogen_is": "H on metal", "hydrogen": [{"nearest_O_Å": 2.595, "its_metals": "Sn at 1.73 Å (4 O)", "Bader_charge_e": -0.37}]}, "search": "106 relaxations at neighbouring places, 60 NEBs and 69 saddles", "ionising": "It can give electrons to the conduction band, as it becomes a hydroxyl. In r²SCAN the lowest such way found has its top 1.43 eV over the start. That is only an upper bound, and has no rate, since the band lies well over its true edge at this k-point.", "hops": [{"hop": "from H on metal to a hydroxyl", "saddles_on_the_way": 1, "H_moves_Å": [2.1], "film's_change": {"furthest_move": "O by 0.43 Å"}, "saddle": {"its_unstable_mode_moves_most": "H", "hydrogen": [{"nearest_O_Å": 1.514, "its_metals": "Sn at 1.81 Å (4 O)", "Bader_charge_e": -0.01}], "atoms_within_3.5_Å_of_the_moving_H_xyz": "H 0.00 0.00 0.00; O 0.97 -0.91 0.71; Sn -0.57 -0.34 -1.68; O 1.52 -0.15 -2.02; O -2.17 -0.82 1.06; Ga 1.69 0.17 2.02; In -0.67 -2.31 1.09; O -0.49 -2.38 -1.27; In -1.94 1.01 1.71; O 0.03 0.67 2.82; O 1.92 1.88 1.25; In 2.74 -1.36 -0.72; In 2.44 1.79 -1.62", "imaginary_wavenumber_cm⁻¹": 1089}, "end": {"hydrogen_is": "a hydroxyl", "hydrogen": [{"nearest_O_Å": 0.978, "next_O_Å": 2.34, "between_those_O_Å": 2.82, "nearest_O's_metals": "Ga at 1.89 Å (4 O), In at 2.29 Å (6 O), In at 2.41 Å (6 O)", "Bader_charge_e": 0.53}], "trapped_electrons": {"of_the_highest_filled_level": "Sn with 4 O has 31% (and gains 1.07 e)"}}, "end_over_the_start_eV": {"r²SCAN": -0.01, "HSE06": -0.08, "DD-PBE0": -0.07, "HISS": 0.06}, "barrier_eV": {"r²SCAN": 0.98, "HSE06": 1.04, "DD-PBE0": 1.05, "HISS": 1.23, "HSE06, relaxed": 1.04}, "barrier's_range_across_methods": {"eV": 0.25, "percent_of_their_mean": 24}, "zero-point_change_eV": -0.05, "rates": {"100 °C": {"prefactor_THz": 68.0, "log10_of_the_rate_per_second": {"r²SCAN": 0.6, "HSE06": -0.2, "DD-PBE0": -0.4, "HISS": -2.8, "HSE06, relaxed": -0.2}, "range_in_decades": 3.4, "H's_rate_over_D's": 2.6}, "250 °C": {"prefactor_THz": 34.0, "log10_of_the_rate_per_second": {"r²SCAN": 4.1, "HSE06": 3.5, "DD-PBE0": 3.4, "HISS": 1.7, "HSE06, relaxed": 3.6}, "range_in_decades": 2.4, "H's_rate_over_D's": 1.8}, "400 °C": {"prefactor_THz": 26.0, "log10_of_the_rate_per_second": {"r²SCAN": 6.1, "HSE06": 5.6, "DD-PBE0": 5.5, "HISS": 4.2, "HSE06, relaxed": 5.7}, "range_in_decades": 1.9, "H's_rate_over_D's": 1.6}}, "notes": ["At the end, relaxing in HSE06 led to another structure, with a move of 0.7 Å, so that has no value."]}, {"hop": "from H on metal to a hydroxyl", "saddles_on_the_way": 1, "H_moves_Å": [2.58], "film's_change": {"furthest_move": "Sn by 0.61 Å", "move_over_0.5_Å": "1 Sn", "bonds_broken": "1 In–O", "bonds_made": "2 In–O"}, "saddle": {"its_unstable_mode_moves_most": "H", "hydrogen": [{"nearest_O_Å": 1.521, "its_metals": "Sn at 1.88 Å (4 O)", "Bader_charge_e": 0.05}], "atoms_within_3.5_Å_of_the_moving_H_xyz": "H 0.00 0.00 0.00; O -1.45 -0.45 0.05; Sn 1.63 -0.23 -0.91; O 0.15 -0.74 2.18; O 0.02 -0.94 -2.21; In 0.35 1.20 2.38; In -2.21 1.76 -0.55; O -1.39 2.17 1.35; Sn -1.92 -1.35 -1.74; Sn -1.68 -1.57 1.81; O 1.81 -2.27 -0.55; In 1.69 -2.17 1.81; O 1.76 1.07 -2.67", "imaginary_wavenumber_cm⁻¹": 1117}, "end": {"hydrogen_is": "a hydroxyl", "hydrogen": [{"nearest_O_Å": 0.977, "next_O_Å": 1.98, "between_those_O_Å": 2.56, "nearest_O's_metals": "Sn at 2.09 Å (6 O), Sn at 2.09 Å (6 O)", "Bader_charge_e": 0.6}], "trapped_electrons": {"of_the_highest_filled_level": "Sn with 4 O has 33% (and gains 1.08 e)"}}, "end_over_the_start_eV": {"r²SCAN": -0.18, "HSE06": -0.27, "DD-PBE0": -0.26, "HISS": -0.13, "HSE06, relaxed": -0.28}, "barrier_eV": {"r²SCAN": 1.17, "HSE06": 1.26, "DD-PBE0": 1.27, "HISS": 1.52, "HSE06, relaxed": 1.27}, "barrier's_range_across_methods": {"eV": 0.34, "percent_of_their_mean": 26}, "zero-point_change_eV": -0.08, "rates": {"100 °C": {"prefactor_THz": 130.0, "log10_of_the_rate_per_second": {"r²SCAN": -1.7, "HSE06": -2.9, "DD-PBE0": -3.1, "HISS": -6.3, "HSE06, relaxed": -3.0}, "range_in_decades": 4.6, "H's_rate_over_D's": 3.0}, "250 °C": {"prefactor_THz": 52.0, "log10_of_the_rate_per_second": {"r²SCAN": 2.4, "HSE06": 1.6, "DD-PBE0": 1.4, "HISS": -0.9, "HSE06, relaxed": 1.5}, "range_in_decades": 3.3, "H's_rate_over_D's": 2.0}, "400 °C": {"prefactor_THz": 35.0, "log10_of_the_rate_per_second": {"r²SCAN": 4.8, "HSE06": 4.1, "DD-PBE0": 4.0, "HISS": 2.2, "HSE06, relaxed": 4.1}, "range_in_decades": 2.6, "H's_rate_over_D's": 1.7}}}, {"hop": "H moves among the metals", "saddles_on_the_way": 1, "H_moves_Å": [2.5], "film's_change": {"furthest_move": "O by 0.98 Å", "move_over_0.5_Å": "2 O, 1 In and 1 Sn", "bonds_broken": "2 In–O", "bonds_made": "1 Ga–O and 1 Sn–O"}, "saddle": {"its_unstable_mode_moves_most": "H", "hydrogen": [{"nearest_O_Å": 2.51, "its_metals": "In at 1.80 Å (5 O)", "Bader_charge_e": -0.39}], "atoms_within_3.5_Å_of_the_moving_H_xyz": "H 0.00 0.00 0.00; In -1.76 -0.36 0.07; O -1.26 0.31 2.15; O -1.58 0.13 -2.15; O 0.05 -2.48 -1.40; In -0.04 2.23 1.83; O 0.60 2.85 0.04; O 1.94 -0.78 -2.17; In -0.08 -0.96 -2.98; In 0.43 -0.77 3.08; O -1.91 -2.50 0.65; O 0.30 -2.51 2.17; Sn 2.01 -2.48 -0.96; O 3.15 1.31 -0.53", "imaginary_wavenumber_cm⁻¹": 41}, "end": {"hydrogen_is": "H on metal", "hydrogen": [{"nearest_O_Å": 2.466, "its_metals": "In at 1.92 Å (4 O), In at 1.96 Å (5 O)", "Bader_charge_e": -0.42}]}, "end_over_the_start_eV": {"r²SCAN": 1.01, "HSE06": 1.0, "DD-PBE0": 1.01, "HISS": 1.08, "HSE06, relaxed": 1.0}, "barrier_eV": {"r²SCAN": 1.24, "HSE06": 1.21, "DD-PBE0": 1.22, "HISS": 1.24}, "barrier's_range_across_methods": {"eV": 0.03, "percent_of_their_mean": 2}, "zero-point_change_eV": -0.01, "rates": {"100 °C": {"prefactor_THz": 3.4, "log10_of_the_rate_per_second": {"r²SCAN": -4.2, "HSE06": -3.9, "DD-PBE0": -3.9, "HISS": -4.2}, "range_in_decades": 0.4, "H's_rate_over_D's": 1.2}, "250 °C": {"prefactor_THz": 3.2, "log10_of_the_rate_per_second": {"r²SCAN": 0.6, "HSE06": 0.8, "DD-PBE0": 0.8, "HISS": 0.6}, "range_in_decades": 0.3, "H's_rate_over_D's": 1.1}, "400 °C": {"prefactor_THz": 3.1, "log10_of_the_rate_per_second": {"r²SCAN": 3.2, "HSE06": 3.4, "DD-PBE0": 3.4, "HISS": 3.2}, "range_in_decades": 0.2, "H's_rate_over_D's": 1.1}}, "notes": ["At the saddle, relaxing in HSE06 led to another structure, with a move of 0.6 Å, so that has no value."]}], "notes": ["The search ended while the defect was still finding lower forms, so few of this one's hops were tried."]}], "note_on_the_runs": "A run of rough relaxations has up to four, with the time of all and the steps of the longest.", "run_times": ["rough r²SCAN relaxations of a search, in our DFT code, 36 runs (155 atoms): 385 to 1,868 s each on 4 vCPUs (AMD EPYC, AMD EPYC 9755, Intel Xeon).", "rough r²SCAN bands, with their saddles and descents, in our DFT code, 60 runs (155 atoms): 229 to 6,295 s each on 4 vCPUs (AMD EPYC, AMD EPYC 9755, Intel Xeon).", "r²SCAN saddle search and single point, in our DFT code, 4 runs (155 atoms): 299 to 380 s each on 8 vCPUs (AMD EPYC 9755, Intel Xeon).", "single points in HSE06, DD-PBE0, HISS, with the search for lower states, in our DFT code, 6 runs (155 atoms): 37 to 38 s each on one H100.", "HSE06 saddle search and single point, in our DFT code, 3 runs (155 atoms): 29 to 41 s each on one H100.", "r²SCAN relaxation and single point, in our DFT code, 3 runs (155 atoms): 194 to 267 s each on 8 vCPUs (AMD EPYC 9755).", "HSE06 relaxation and single point, in our DFT code, 3 runs (155 atoms): 23 to 27 s each on one H100.", "the whole cell's rough r²SCAN force constants, by finite differences, in our DFT code, 4 runs (155 atoms): 136 to 152 s each on one H100."]}